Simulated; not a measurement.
{"formula": "Ra3Nb2S7", "space_group": "I4/mmm", "property": "orbital make-up of the electronic states", "method": {"name": "r²SCAN+rVV10, with Löwdin's projections of the states", "program": "our DFT code", "known_error": "In our tests on 61 crystals, our DFT code and VASP agreed within 0.05 eV on a centre and 1 point on a share nine times in ten, but another choice of orbitals often changes a share by 10 to 60% of itself, and typically moves a centre by 0.1 eV, or by 0.3 for an early metal's d and 0.7 for a metal's p."}, "notes": ["Our DFT code projects the states on free atoms' orbitals, made orthogonal by Löwdin's method, and our own script averages over energy, so counts and shares are approximate.", "A shell's centre is the mean energy of the middle 80% of its filled states, over all its element's atoms, and its marks are the means around their 10% and 90% points. Its count includes its share of the bonds, so a formally empty shell has one too.", "Energies are from the Fermi level, and states are counted down to −17 eV. A shell may have gaps between its marks, so its centre is a mean and needn't be a level. Weight in a distant band can pull a mark far out, and the centre too.", "Densities of states are of both spins, and are converged to about 5%, except beside narrow peaks and in dips. Those at the Fermi level are averaged over about 0.1 eV, so beside a steep edge they take in its tail.", "The rest of the states lies in shells that aren't named, such as most elements' outer s, or in no orbital, as between the atoms. Most metals' empty p shells aren't projected on, so their neighbours' counts and shares take in part of that weight.", "The empty d shell of Ra is projected on for the shares, and not for the counts.", "The d shell of Ra is wide enough to take in part of the neighbours' states, so its weight at the Fermi level can be too high.", "The values leave out spin–orbit coupling.", "The remaining notes are on the crystal's structure and ground state.", "Nearly all the compounds of Ra from which the hull is built are copies of like elements' compounds, so a missing competing phase is likelier than usual."], "structure": {"cell": {"a": 4.86, "c": 25.89}, "sites": [["Ra", "2a", 0, 0, 0], ["Ra", "4e", 0, 0, 0.1832], ["Nb", "4e", 0, 0, 0.4056], ["S", "2b", 0, 0, 0.5], ["S", "4e", 0, 0, 0.3068], ["S", "8g", 0, 0.5, 0.0946]], "relaxed_in": "r²SCAN+rVV10", "starting_structure": "a guess, made by putting other elements into another crystal's structure, with its cell estimated from like compounds, by learned potentials and a fit to DFT's volumes"}, "values": {"filled_shells": {"Nb 4d": {"electrons_per_atom": 4.0, "centre_eV": null, "lower_mark_eV": null, "upper_mark_eV": -0.4}, "S 3p": {"electrons_per_atom": 4.9, "centre_eV": -3.32, "lower_mark_eV": -5.4, "upper_mark_eV": -1.7}}, "states_at_the_fermi_level_per_eV_per_atom": 0.23, "mean_states_per_eV_per_atom_in_ranges_from_the_fermi_level": {"−1.5 to 0 eV": 0.19, "−0.3 to 0 eV": 0.29, "0 to 0.3 eV": 0.22, "0 to 1.5 eV": 0.53}, "shares_at_the_fermi_level_percent": {"Nb 4d": 68, "S 3p": 22, "Ra 6d": 5, "the rest": 5}, "states_at_the_fermi_level_per_eV_per_atom_of_its_element": {"Ra 6d": 0.044, "Nb 4d": 0.93, "S 3p": 0.085}}, "ground_state": {"method": "r²SCAN+rVV10", "program": "our DFT code", "energy_above_hull_meV_per_atom": 18, "magnetic_order": "none"}, "notes_on_the_results": {"notes": ["Part of Nb 4d lies far down, among the s bands, which pull its lower mark down to −10.2 eV, and can pull its centre too, which comes out at −4.10 eV, so neither is given as a value.", "Within 1.5 eV of the Fermi level the density of states, per eV and atom and averaged over about 0.1 eV, is highest (0.88) at +1.30 eV. Within 1.5 eV of the Fermi level it is lowest (0.019) at −1.10 eV."]}, "run_times": {"this_property": ["Our DFT code, r²SCAN+rVV10 single point with density of states, 2 runs (12 atoms, 8×8×8 k-mesh, 14×14×14 k-mesh for the density of states): 79 to 89 s each on 16 vCPUs (Intel Xeon).", "Of these, the runs added for the analysis of the shells (methods run: r²SCAN+rVV10) used 24 vCPU-minutes.", "Of these, the runs added for the analysis of the Fermi level (methods run: r²SCAN+rVV10) used 21 vCPU-minutes.", "A calculation may also rest on runs that weren't added for it."]}}